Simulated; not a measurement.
{"title": "Diffusion of Sn through TaC, as an interstitial", "series": ["Guests in TaC, between the sites", "Sn in conducting carbides, between the sites"], "method": "Plane-wave PAW DFT in our DFT code, in a neutral periodic cell of the ideal crystal, of fixed size, at 0 K, with no zero-point energy or spin–orbit coupling. The learned potentials PET-MAD-S 1.6 and PET-OMat-S 1.0 proposed starting structures, and give none of the values. r²SCAN relaxed them with quicker settings: a 2×2×2 k-mesh, a smearing of 0.2 eV, coarser grids, larger cores for a host's late metals, and plane waves that fade out around 390 eV. r²SCAN's energies are single points at those structures, on a 5×5×5 mesh (interpolated from a coarser one) with that cutoff at 390 eV and a search for lower electronic and magnetic states, and are extrapolated from a smearing of 0.1 eV to none. PBEsol, RPBE and optB86b-vdW gave single points on the coarse mesh, with spin only where r²SCAN has moments and with those structures stretched to each one's own lattice, and take r²SCAN's correction for the mesh. Tantalum has 13 valence electrons.", "search": "As the barrier was high, each potential led a search of its own. In the one that is kept, the potential found 11 forms and tried 84 paths between them. Over both, r²SCAN made 61 relaxations, screened the saddles that could matter by single points, and made 25 climbing-image elastic bands, from bent starts. No saddle's vibrations were calculated. The search lets the guest push out a host atom that stays near, but adds no other defect to the ideal crystal. This is diffusion through the perfect lattice, while in a real film grain boundaries are often much faster.", "definitions": "The migration barrier is the highest saddle of the lowest path found on which the guest can travel without end, over the defect's lowest form. The highest saddle over the guest's own element is the solution energy plus the barrier. The guest comes from white (β) Sn. The host's formation energy takes its carbon from diamond. A relaxation volume is by how much the defect would swell a free crystal, and directions are on the conventional cell's three axes.", "known_errors": "Interstitials' barriers in compounds haven't been checked against measurements. In tests, a final mesh 1.6 times as dense moved 9 barriers by 0.01 eV on average (0.4% of their size, and 0.03 eV at most), and 21 vacancies' formation energies by 0.03 eV on average (1.4% of their size, and 0.13 eV at most). Cells of twice the size moved 14 barriers by 0.09 eV on average (3.0% of their size, and 0.39 eV at most), and 12 vacancies' formation energies by 0.07 eV on average (2.3% of their size, and 0.29 eV at most). VASP in our DFT code's place moved 7 barriers by 0.01 eV on average (0.3% of their size, and 0.02 eV at most), and 4 vacancies' formation energies by 0.01 eV on average (0.3% of their size, and 0.02 eV at most). The search can miss a lower path or form. Of 53 routes that a test searched again, twice as hard and with other potentials, 4 ended with a saddle or a resting form over 0.1 eV lower, and 2 with one that much higher, by up to 23% of the barrier. ", "host": {"name": "TaC", "structure": "rock salt", "space_group": "Fm-3m (225)", "r²SCAN lattice constants, Å": [4.462, 4.462, 4.462], "r²SCAN bulk modulus, GPa": 336, "supercell": "128 sites, at least 12.62 Å from their images", "formation energy, eV per atom": {"r²SCAN": -0.74, "PBEsol": -0.68, "RPBE": -0.65, "optB86b-vdW": -0.7}, "r²SCAN mean Bader charges, e": {"Ta": 2.01, "C": -2.01}, "r²SCAN chemical potentials, in eV from the pure elements'": {"Ta-rich (where C vacancies cost nothing)": {"Ta": -0.85, "C": -0.63}, "C-rich": {"Ta": -1.48, "C": 0.0}}}, "values": {"migration barrier, eV": {"r²SCAN": 3.79, "PBEsol": 4.12, "RPBE": 3.86, "optB86b-vdW": 3.99}, "solution energy, eV": {"r²SCAN": 13.19, "PBEsol": 12.85, "RPBE": 12.72, "optB86b-vdW": 12.8}, "highest saddle over the guest's own element, eV": {"r²SCAN": 16.99, "PBEsol": 16.98, "RPBE": 16.57, "optB86b-vdW": 16.79}, "directions": "That barrier is for travel in all three dimensions.", "with the guest never resting on a host atom's site": {"lowest such form over the lowest of all, eV": {"r²SCAN": 2.3, "PBEsol": 2.66, "RPBE": 2.52, "optB86b-vdW": 2.57}, "migration barrier from that form, eV": {"r²SCAN": 1.49, "PBEsol": 1.46, "RPBE": 1.34, "optB86b-vdW": 1.41}}, "agreement": "r²SCAN, PBEsol, RPBE and optB86b-vdW put the migration barrier from 3.79 to 4.12 eV, a spread of 9% of r²SCAN's value."}, "rates": {"about": "Each is log₁₀ of a rate in s⁻¹, as ν exp(−E/kT) with that functional's energy. ν is 3.5 THz, the frequency in a sine-shaped well of the limiting hop's r²SCAN height, length and mass. That leaves out the entropy and the number of equivalent hops, which can add two or more decades, and an error of 0.1 eV is 0.75 decades at 400 °C.", "one interstitial's passages over the highest saddle": {"100 °C": {"r²SCAN": -38.7, "PBEsol": -43.2, "RPBE": -39.6, "optB86b-vdW": -41.3}, "400 °C": {"r²SCAN": -15.9, "PBEsol": -18.3, "RPBE": -16.3, "optB86b-vdW": -17.3}, "800 °C": {"r²SCAN": -5.3, "PBEsol": -6.8, "RPBE": -5.6, "optB86b-vdW": -6.2}}}, "the lowest form, in r²SCAN": {"form": "The guest is on a site of C, 0.08 Å from its centre. An atom of C (2.1 Å from the guest) lies off the sites, 1.37 Å from an atom of C.", "guest's nearest atoms' distances, Å": {"C": [2.07], "Ta": [2.54, 2.55, 2.55, 2.56, 2.56, 2.56]}, "guest's Bader charge, e": -0.27, "guest's Bader volume, Å³": 16.5, "guest's moment, μB": 0.0, "relaxation volume, Å³": 29.4, "atoms around the guest (x y z from it, Å)": "C 1.42 -1.45 -0.42; Ta -0.07 0.07 2.54; Ta -0.06 2.55 0.02; Ta -2.55 0.07 0.03; Ta -0.13 0.13 -2.55; Ta 2.54 0.28 0.03; Ta -0.31 -2.54 0.05; C 2.20 0.05 2.24; C -0.05 -2.20 2.24; C -0.13 -2.20 -2.28; C 2.20 0.12 -2.28; C -2.31 0.06 -2.23; C -0.05 2.31 -2.23; C -0.05 2.29 2.26; C -2.29 0.05 2.26; C -2.28 2.28 0.01; C 2.21 2.35 0.02; C -2.37 -2.21 0.02; C 2.33 -2.29 0.15"}, "the highest saddle, in r²SCAN": {"on a hop in which": "the guest moves 2.23 Å", "guest's nearest atoms' distances, Å": {"C": [1.97, 1.97, 2.5, 2.51], "Ta": [2.33, 2.43]}, "guest's Bader charge, e": 1.05, "guest's Bader volume, Å³": 11.9, "guest's moment, μB": 0.0, "relaxation volume, Å³": 32.0, "atoms around the guest (x y z from it, Å)": "C -1.62 0.01 1.13; C 1.13 0.01 -1.62; Ta 1.65 -0.01 1.65; Ta -1.71 0.01 -1.72; C 0.97 2.08 0.97; C 0.98 -2.09 0.98; C -1.32 -2.16 -1.32; C -1.32 2.18 -1.32; Ta -1.40 -2.32 0.99; Ta 0.99 -2.32 -1.40; Ta -1.39 2.33 0.99; Ta 0.99 2.33 -1.39"}, "path": {"about": "Energies here are r²SCAN's with the quicker settings, over form A, which is the lowest with the final ones. These hops can be repeated without end, and each round advances the guest by 1.58 Å along [0 1 1] on average.", "forms": {"A": {"energy, eV": 0.0, "form": "The guest is on a site of C, 0.08 Å from its centre. An atom of C (2.1 Å from the guest) lies off the sites, 1.37 Å from an atom of C."}, "B": {"energy, eV": 2.24, "form": "The guest lies off the sites, 1.92 Å from the nearest."}}, "hops": [{"from": "B", "to": "B", "in which": "the guest moves 2.23 Å", "top, eV": 3.7}]}, "run_times": ["r²SCAN relaxation of the perfect supercell, in our DFT code (128 atoms): 65 s on 16 vCPUs (AMD EPYC).", "r²SCAN single points at the full cutoff, on the fine mesh with a search for lower electronic states, and on the coarse mesh, in our DFT code, 4 runs (128 to 129 atoms): 472 to 1,667 s each on 16 vCPUs (AMD EPYC, Intel Xeon).", "single points in PBEsol, RPBE, optB86b-vdW, in our DFT code, 2 runs (128 to 129 atoms): 100 to 521 s each on 8 vCPUs (AMD EPYC).", "relaxations of a reference crystal or molecule in each functional, in our DFT code, 8 runs (1 to 8 atoms): 4 to 49 s each on 8 vCPUs (AMD EPYC).", "a search for forms and paths with the learned potential PET-OMat-S 1.0, which only proposes structures (129 atoms): 1,419 s on 8 vCPUs (Intel Xeon).", "a stretch of the search for the lowest path, which is many r²SCAN relaxations and elastic bands, in our DFT code, 10 runs (129 atoms): 754 to 3,685 s each on 16 vCPUs (AMD EPYC, AMD EPYC 9755, Intel Xeon).", "a search for forms and paths with the learned potential PET-MAD-S 1.6, which only proposes structures (129 atoms): 3,932 s on 8 vCPUs (AMD EPYC)."]}